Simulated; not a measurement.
{"formula": "NdSb5O12", "space_group": "R-3m", "property": "band gap", "method": {"name": "HSE06, without phonons or spin–orbit coupling, but for the values that name the coupling", "program": "our DFT code", "known_error": "In our tests on crystals other than halides to which it gave 4 to 6 eV, HSE06 missed 14 measured band gaps by 0.4 eV on average, nearly always too narrow, and 28 edges of absorption by as much, either way."}, "notes": ["Real 4f levels can lie within the gap, and absorb light below it.", "Coordinates of k are in the reciprocal axes of the conventional cell.", "The remaining notes are on the crystal's structure and ground state.", "Nd is calculated as trivalent, with its 4f electrons held in the core, so their moment and levels are left out. Its PAW file is pslibrary's, regenerated with an added f projector that was set by agreement with VASP.", "The ground state's values with spin–orbit coupling are our DFT code's without it, plus the changes that VASP finds in r²SCAN, since our DFT code can't add it with our PAW files that hold 4f electrons in the core."], "values": {"band_gap_eV": 4.69, "gap_type": "indirect", "valence_top_at": "zone-boundary point k = (0, 0.5, 1)", "conduction_bottom_at": "zone-boundary point k = (0.5, 0, 0.5)", "least_direct_gap_eV": 4.93, "least_direct_gap_at": "zone-boundary point k = (0.5, 0, 0.5)", "band_gap_with_spin_orbit_eV": 4.68, "least_direct_gap_with_spin_orbit_eV": 4.92}, "structure": {"cell": {"a": 7.292, "c": 16.309}, "sites": [["Nd", "3a", 0, 0, 0], ["Sb", "6c", 0, 0, 0.3502], ["Sb", "9d", 0.5, 0, 0.5], ["O", "18h", 0.1244, 0.8756, 0.1325], ["O", "18h", 0.132, 0.868, 0.7152]], "relaxed_in": "r²SCAN", "starting_structure": "a guess, made by putting other elements into another crystal's structure, and relaxing or resizing it with learned potentials"}, "ground_state": {"method": "r²SCAN", "program": "our DFT code", "energy_above_hull_meV_per_atom": 0, "band_gap_eV": 3.9, "band_gap_with_spin_orbit_eV": 3.89, "magnetic_order_without_4f_moments": "none"}, "notes_on_the_results": {"notes": ["The gap with spin–orbit coupling is HSE06's, less the 0.01 eV that the coupling takes from the gap in VASP's r²SCAN on this structure. That is only an estimate. The least direct gap with it is estimated in the same way. The coupling can't be added in our DFT code, since our PAW files with 4f electrons in the core are only scalar-relativistic."]}, "run_times": {"this_property": ["Our DFT code, HSE06 single point with band energies (18 atoms, 3×3×3 k-mesh, bands at 5 k-points): 80 s on 16 vCPUs (Intel Xeon)."]}}